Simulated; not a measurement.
{"subject": "Diffusion of the Mo vacancy along the coincidence interface of tetragonal MoSi2(110) with Ta-terminated WC-type TaN(0001)", "series": ["Vacancies, alone or with a guest, diffusing along the coincidence interface of tetragonal MoSi2(110) with Ta-terminated WC-type TaN(0001), in which the moving element changes", "Diffusion of the Mo vacancy along interfaces of MoSi2 (C11b), in which the liner or cap changes"], "method": "Plane-wave PAW r²SCAN, at a cutoff of 510 eV, with no spin–orbit coupling, zero-point energy, tunnelling or entropy. The periodic cell has 135 sites and one defect, 9.0 Å from its images. Its size is fixed, as are the atoms at its second interface, 13.6 Å away through the MoSi2 and 11.1 Å on the other side. The perfect crystal's cell has 81 sites, and meshes that are about as dense. The perfect crystal's lowest form was also relaxed in r²SCAN in a cell of 432 sites. That changes its lowest energy by +0.00 eV in r²SCAN, +0.00 eV in PBEsol and +0.00 eV in RPBE, and the segregation energies count from there. The perfect crystal's barriers are still the smaller cell's. A learned potential proposed the defect's forms and the hops between them, some of several atoms at once, from 4.5 Å into the MoSi2, where heights are negative, to 1.0 Å beyond the interface. An optimiser of ours then relaxed on r²SCAN's forces the forms that might be lowest, and the forms and saddles of the lowest routes, aiming at 0.03 eV/Å, on 6 k-points and with a Gaussian smearing of 0.25 eV. Those runs had no spin. For some lesser hop it found only a path that stays under the route's top, and no saddle. Hops in which atoms pass from site to site in a ring round the cell, or that take an antisite about half its width from the rest of the defect, were left out. Each relaxed hop was traced from end to end, in steps that move no atom by more than about 1 Å, so a short one may have no points but its ends and its top. No frequencies were calculated. Each energy is a single point on 34 k-points, with a search for lower electronic states, extrapolated from a smearing of 0.15 eV. There the program solves a few k-points and interpolates to the rest, and the search's trials take a coarser mesh. The other methods are such single points on r²SCAN's deciding structures, on 34 k-points, scaled to their own volume of MoSi2: PBEsol (480 eV, lengths × 0.9978) and RPBE (480 eV, lengths × 1.0101). Lengths, charges and moments are r²SCAN's. A route is a chain of hops that carries the defect on without end, at least partly along the named direction, and its migration barrier is its highest point over that defect's lowest form. Either element could hop into the vacancy, making antisites near it (up to three in the search's starts), so the defect is any such group that lacks one Mo atom, and it travels whole. Routes that need a second vacancy are left out. The clean interface has the crystal's composition, and a strongly bound defect may mean that a real one doesn't. Each migration barrier counts from the lowest state in its own cell, so where the interface binds the mover it can have a higher one than the crystal and still carry more.", "known_errors": "In random cases without a gap, a second search, twice as hard and on another potential, changed the easiest direction's value by 0.03 eV on average (2% of the mean value), and by over 0.1 eV in 4 of 32, and the other direction's by 0.02 eV on average (1% of the mean value), and by over 0.1 eV in 3 of 32. In tests, mostly of metals' grain boundaries, a new search in a cell of about twice the area changed the easiest direction's value by 0.15 eV on average (8% of the mean value), and by over 0.1 eV in 7 of 12, and the other direction's by 0.13 eV on average (6% of the mean value), and by over 0.1 eV in 3 of 11. One ordered boundary or interface at 0 K isn't a real one, which is more disordered and has many routes. In MoSi2 and WSi2 a defect's energy can converge slowly with the cell's size. So a weak binding's sign may differ at a lower coverage. ", "lab_check": "This sort missed its lab check, of activation energies along wires' interfaces. Differences between liners or caps were off by 0.39 eV, or 128% of their measured size. Real liners and caps are often amorphous, and ours are crystals.", "clean_interface": {"method": "r²SCAN", "surface_cells_of_wire_and_partner": [4, 9], "angle_between_their_shortest_lattice_vectors_deg": 0.1, "wire_strain_percent": 0, "partner_principal_strains_percent": [2.8, 2.5], "wire_thickness_A": 13.6, "partner_thickness_A": 11.0, "wire_atoms_in_a_full_layer": 12, "wire_atoms_added_at_the_interface": 0, "wires_outer_layers": [{"atoms": 12, "spacing_from_the_partners_first_layer_A": 2.36}], "pairs_across_the_interface": {"Mo-N": {"shortest_A": 3.85}, "Mo-Ta": {"shortest_A": 2.56, "within_3.89_A": {"pairs_per_nm2": 24.0, "mean_A": 3.26}}, "Si-N": {"shortest_A": 3.72}, "Si-Ta": {"shortest_A": 2.53, "within_3.37_A": {"pairs_per_nm2": 25.4, "mean_A": 2.82}}}, "work_of_separation_J_m2": 4.58, "work_of_parting_one_layer_within_the_wire_J_m2": 3.77, "found_by": "learned potentials' searches over translations and the number of the wire's formula units, with the lowest forms relaxed in r²SCAN. The orientation and termination were chosen, and the interface was kept sharp."}, "in_the_perfect_crystal": [{"defect": "the Mo vacancy", "searched": {"PET-MAD": {"starts": 284, "forms": 222, "paths": 147}, "r²SCAN": {"forms": 8, "paths": 6, "further_tops_looked_at": 8}}, "forms": [{"form": "A", "emptiest_Mo_site_before_it_was_emptied": {"neighbours_A": {"Si": [2.6, 2.6, 2.6, 2.6, 2.6, 2.6, 2.6, 2.6, 2.62, 2.62], "Mo": [3.2, 3.2, 3.2, 3.2]}, "next_atom_beyond_those_A": 4.14, "Voronoi_volume_A3": 13.3}, "nearest_atom_to_that_site_now_A": 2.54, "over_the_lowest_form_eV": {"r²SCAN": 0.0}}, {"form": "B", "antisites": ["Si on Mo, 2.6 Å from the empty site"], "element_of_the_empty_site": "Si", "emptiest_Si_site_before_it_was_emptied": {"neighbours_A": {"Si": [2.58, 2.63, 2.63, 2.63, 2.63, 3.2, 3.2, 3.2, 3.2], "Mo": [2.6, 2.6, 2.6, 2.6, 2.62]}, "next_atom_beyond_those_A": 4.11, "Voronoi_volume_A3": 13.4}, "nearest_atom_to_that_site_now_A": 2.43, "over_the_lowest_form_eV": {"r²SCAN": 2.74}}, {"form": "C", "antisites": ["Si on Mo, 5.2 Å from the empty site"], "element_of_the_empty_site": "Si", "emptiest_Si_site_before_it_was_emptied": {"neighbours_A": {"Si": [2.58, 2.63, 2.63, 2.63, 2.63, 3.2, 3.2, 3.2, 3.2], "Mo": [2.6, 2.6, 2.6, 2.6, 2.62]}, "next_atom_beyond_those_A": 4.11, "Voronoi_volume_A3": 13.4}, "nearest_atom_to_that_site_now_A": 1.96, "over_the_lowest_form_eV": {"r²SCAN": 2.91}}, {"form": "D", "antisites": ["Si on Mo, 4.1 Å from the empty site"], "element_of_the_empty_site": "Si", "emptiest_Si_site_before_it_was_emptied": {"neighbours_A": {"Si": [2.58, 2.63, 2.63, 2.63, 2.63, 3.2, 3.2, 3.2, 3.2], "Mo": [2.6, 2.6, 2.6, 2.6, 2.62]}, "next_atom_beyond_those_A": 4.11, "Voronoi_volume_A3": 13.4}, "nearest_atom_to_that_site_now_A": 2.43, "over_the_lowest_form_eV": {"r²SCAN": 3.08}}, {"form": "E", "antisites": ["Si on Mo, 5.2 Å from the empty site"], "element_of_the_empty_site": "Si", "emptiest_Si_site_before_it_was_emptied": {"neighbours_A": {"Si": [2.58, 2.63, 2.63, 2.63, 2.63, 3.2, 3.2, 3.2, 3.2], "Mo": [2.6, 2.6, 2.6, 2.6, 2.62]}, "next_atom_beyond_those_A": 4.11, "Voronoi_volume_A3": 13.4}, "nearest_atom_to_that_site_now_A": 2.47, "over_the_lowest_form_eV": {"r²SCAN": 3.1}}, {"form": "F", "antisites": ["Si on Mo, 5.2 Å from the empty site"], "element_of_the_empty_site": "Si", "emptiest_Si_site_before_it_was_emptied": {"neighbours_A": {"Si": [2.58, 2.63, 2.63, 2.63, 2.63, 3.2, 3.2, 3.2, 3.2], "Mo": [2.6, 2.6, 2.6, 2.6, 2.62]}, "next_atom_beyond_those_A": 4.11, "Voronoi_volume_A3": 13.4}, "nearest_atom_to_that_site_now_A": 2.29, "over_the_lowest_form_eV": {"r²SCAN": 3.38}}, {"form": "G", "antisites": ["Si on Mo, 3.2 Å from the empty site"], "atoms_between_sites": ["Mo"], "element_of_the_empty_site": "Mo", "emptiest_Mo_site_before_it_was_emptied": {"neighbours_A": {"Si": [2.6, 2.6, 2.6, 2.6, 2.6, 2.6, 2.6, 2.6, 2.62, 2.62], "Mo": [3.2, 3.2, 3.2, 3.2]}, "next_atom_beyond_those_A": 4.14, "Voronoi_volume_A3": 13.3}, "nearest_atom_to_that_site_now_A": 1.99, "over_the_lowest_form_eV": {"r²SCAN": 4.78}}, {"form": "H", "antisites": ["Si on Mo, 2.6 Å from the empty site", "Si on Mo, 2.6 Å from the empty site"], "atoms_between_sites": ["Mo"], "element_of_the_empty_site": "Si", "emptiest_Si_site_before_it_was_emptied": {"neighbours_A": {"Si": [2.58, 2.63, 2.63, 2.63, 2.63, 3.2, 3.2, 3.2, 3.2], "Mo": [2.6, 2.6, 2.6, 2.6, 2.62]}, "next_atom_beyond_those_A": 4.11, "Voronoi_volume_A3": 13.4}, "nearest_atom_to_that_site_now_A": 2.28, "over_the_lowest_form_eV": {"r²SCAN": 5.22}}], "main_hops": [{"hop": 1, "between_forms": ["C", "A"], "atoms_that_move_A": [["Si", 1.94], ["Si", 1.9]], "Si_at_the_top": {"neighbours_A": {"Mo": [2.4, 2.47, 2.79, 2.79], "Si": [2.55, 2.55, 2.62, 2.74, 2.74, 2.98, 3.05]}, "next_atom_beyond_those_A": 3.7, "Voronoi_volume_A3": 15.0, "Bader_charge_e": 0.01}, "top": "Its higher end, as no barrier was found between the two.", "top_over_its_two_ends_eV": {"r²SCAN": [0.0, 2.91]}, "top_over_the_lowest_form_eV": {"r²SCAN": 2.91}}, {"hop": 2, "between_forms": ["H", "G"], "atoms_that_move_A": [["Si", 1.85]], "Si_at_the_top": {"neighbours_A": {"Si": [2.39, 2.46, 2.56, 2.6, 2.83, 2.93, 2.97], "Mo": [2.41, 2.78]}, "next_atom_beyond_those_A": 3.01, "Voronoi_volume_A3": 15.1, "Bader_charge_e": -0.02}, "top": "Its higher end, as no barrier was found between the two.", "top_over_its_two_ends_eV": {"r²SCAN": [0.0, 0.44]}, "top_over_the_lowest_form_eV": {"r²SCAN": 5.22}}, {"hop": 3, "between_forms": ["C", "G"], "atoms_that_move_A": [["Mo", 1.94], ["Si", 1.81], ["Si", 1.13]], "Mo_at_the_top": {"neighbours_A": {"Si": [2.36, 2.44, 2.49, 2.56, 2.6]}, "next_atom_beyond_those_A": 2.88, "Voronoi_volume_A3": 16.5, "Bader_charge_e": 0.24}, "top_over_its_two_ends_eV": {"r²SCAN": [3.0, 1.12]}, "top_over_the_lowest_form_eV": {"r²SCAN": 5.9}}], "lowest_route_in_any_direction": {"hops_in_a_repeat": 6, "repeat_A": 3.2, "highest_hop": 3, "migration_barrier_eV": {"r²SCAN": 5.9, "PBEsol": 5.62, "RPBE": 5.33}}}], "at_the_interface": [{"defect": "the Mo vacancy", "searched": {"PET-MAD": {"starts": 791, "forms": 283, "paths": 560}, "r²SCAN": {"forms": 17, "paths": 8, "further_tops_looked_at": 4}}, "forms": [{"form": "A", "antisites": ["Si on Mo, 5.1 Å from the empty site"], "atoms_between_sites": ["Si"], "element_of_the_empty_site": "Si", "emptiest_Si_site_before_it_was_emptied": {"height_A": -1.43, "neighbours_A": {"Mo": [2.44, 2.58, 2.62, 2.69], "Si": [2.45, 2.52, 2.58, 2.65, 3.02, 3.04], "Ta": [2.53]}, "next_atom_beyond_those_A": 3.84, "Voronoi_volume_A3": 13.2}, "nearest_atom_to_that_site_now_A": 1.85, "over_the_lowest_form_eV": {"r²SCAN": 0.0}}, {"form": "B", "antisites": ["Si on Mo, 5.2 Å from the empty site"], "atoms_between_sites": ["Si"], "element_of_the_empty_site": "Si", "emptiest_Si_site_before_it_was_emptied": {"height_A": -1.43, "neighbours_A": {"Mo": [2.44, 2.54, 2.57, 2.72], "Si": [2.45, 2.57, 2.58, 2.67, 3.0, 3.06], "Ta": [2.53]}, "next_atom_beyond_those_A": 3.82, "Voronoi_volume_A3": 13.2}, "nearest_atom_to_that_site_now_A": 1.94, "over_the_lowest_form_eV": {"r²SCAN": 0.13}}, {"form": "C", "emptiest_Mo_site_before_it_was_emptied": {"height_A": -1.2, "neighbours_A": {"Si": [2.54, 2.57, 2.58, 2.61, 2.63, 2.7, 2.7, 2.72], "Ta": [2.56]}, "next_atom_beyond_those_A": 3.12, "Voronoi_volume_A3": 14.4}, "nearest_atom_to_that_site_now_A": 2.32, "over_the_lowest_form_eV": {"r²SCAN": 0.34}}, {"form": "D", "antisites": ["Si on Mo, 5.1 Å from the empty site"], "element_of_the_empty_site": "Si", "emptiest_Si_site_before_it_was_emptied": {"height_A": -3.51, "neighbours_A": {"Si": [2.45, 2.54, 2.6, 2.63, 2.64], "Mo": [2.56, 2.59, 2.61, 2.63, 2.66]}, "next_atom_beyond_those_A": 3.15, "Voronoi_volume_A3": 13.1}, "nearest_atom_to_that_site_now_A": 1.96, "over_the_lowest_form_eV": {"r²SCAN": 1.14}}, {"form": "E", "antisites": ["Si on Mo, 5.2 Å from the empty site"], "element_of_the_empty_site": "Si", "emptiest_Si_site_before_it_was_emptied": {"height_A": -3.51, "neighbours_A": {"Si": [2.45, 2.54, 2.6, 2.62, 2.64], "Mo": [2.56, 2.59, 2.6, 2.61, 2.64]}, "next_atom_beyond_those_A": 3.15, "Voronoi_volume_A3": 13.0}, "nearest_atom_to_that_site_now_A": 2.08, "over_the_lowest_form_eV": {"r²SCAN": 1.18}}, {"form": "F", "atoms_between_sites": ["Si"], "element_of_the_empty_site": "Si", "emptiest_Si_site_before_it_was_emptied": {"height_A": -3.4, "neighbours_A": {"Mo": [2.58, 2.6, 2.6, 2.61, 2.65], "Si": [2.58, 2.61, 2.63, 2.67, 2.68, 3.23, 3.23, 3.24, 3.29]}, "next_atom_beyond_those_A": 4.09, "Voronoi_volume_A3": 13.6}, "nearest_atom_to_that_site_now_A": 1.85, "over_the_lowest_form_eV": {"r²SCAN": 1.32}}, {"form": "G", "antisites": ["Si on Mo, 2.5 Å from the empty site"], "element_of_the_empty_site": "Si", "emptiest_Si_site_before_it_was_emptied": {"height_A": -3.42, "neighbours_A": {"Mo": [2.54, 2.6, 2.6, 2.61, 2.63], "Si": [2.58, 2.6, 2.62, 2.66, 2.69, 3.21, 3.21, 3.31, 3.31]}, "next_atom_beyond_those_A": 4.09, "Voronoi_volume_A3": 13.5}, "nearest_atom_to_that_site_now_A": 1.94, "over_the_lowest_form_eV": {"r²SCAN": 1.4}}, {"form": "H", "emptiest_Mo_site_before_it_was_emptied": {"height_A": -1.2, "neighbours_A": {"Si": [2.57, 2.57, 2.58, 2.59, 2.6, 2.6, 2.65, 2.69], "Ta": [2.75, 2.97], "Mo": [3.18]}, "next_atom_beyond_those_A": 3.22, "Voronoi_volume_A3": 14.2}, "nearest_atom_to_that_site_now_A": 2.2, "over_the_lowest_form_eV": {"r²SCAN": 1.47}}, {"form": "I", "antisites": ["Si on Mo, 2.7 Å from the empty site"], "atoms_between_sites": ["Si"], "element_of_the_empty_site": "Si", "emptiest_Si_site_before_it_was_emptied": {"height_A": -1.43, "neighbours_A": {"Mo": [2.44, 2.58, 2.62, 2.69], "Si": [2.45, 2.52, 2.58, 2.65, 3.02, 3.04], "Ta": [2.53]}, "next_atom_beyond_those_A": 3.84, "Voronoi_volume_A3": 13.2}, "nearest_atom_to_that_site_now_A": 1.64, "host_atoms_well_off_their_sites": 1, "over_the_lowest_form_eV": {"r²SCAN": 2.22}}, {"form": "J", "antisites": ["Mo on Si, 2.6 Å from the empty site"], "atoms_between_sites": ["Si"], "element_of_the_empty_site": "Mo", "emptiest_Mo_site_before_it_was_emptied": {"height_A": -1.2, "neighbours_A": {"Si": [2.54, 2.57, 2.58, 2.61, 2.63, 2.7, 2.7, 2.72], "Ta": [2.56]}, "next_atom_beyond_those_A": 3.12, "Voronoi_volume_A3": 14.4}, "nearest_atom_to_that_site_now_A": 2.0, "over_the_lowest_form_eV": {"r²SCAN": 2.56}}, {"form": "K", "antisites": ["Mo on Si, 2.7 Å from the empty site", "Si on Mo, 4.4 Å from the empty site"], "element_of_the_empty_site": "Mo", "emptiest_Mo_site_before_it_was_emptied": {"height_A": -1.2, "neighbours_A": {"Si": [2.54, 2.57, 2.58, 2.61, 2.63, 2.7, 2.7, 2.72], "Ta": [2.56]}, "next_atom_beyond_those_A": 3.12, "Voronoi_volume_A3": 14.4}, "nearest_atom_to_that_site_now_A": 2.07, "over_the_lowest_form_eV": {"r²SCAN": 2.6}}, {"form": "L", "antisites": ["Mo on Si, 4.4 Å from the empty site", "Si on Mo, 2.6 Å from the empty site", "Si on Mo, 5.2 Å from the empty site"], "atoms_between_sites": ["Si"], "element_of_the_empty_site": "Si", "emptiest_Si_site_before_it_was_emptied": {"height_A": -1.43, "neighbours_A": {"Mo": [2.44, 2.54, 2.57, 2.72], "Si": [2.45, 2.57, 2.58, 2.67, 3.0, 3.06], "Ta": [2.53]}, "next_atom_beyond_those_A": 3.82, "Voronoi_volume_A3": 13.2}, "nearest_atom_to_that_site_now_A": 2.0, "over_the_lowest_form_eV": {"r²SCAN": 2.83}}], "main_hops": [{"hop": 1, "between_forms": ["K", "L"], "atoms_that_move_A": [["Si", 2.53], ["Si", 2.51], ["Si", 0.98]], "Si_at_the_top": {"height_A": -1.24, "neighbours_A": {"Si": [2.34, 2.58, 2.66], "Mo": [2.36, 2.51], "Ta": [2.62]}, "next_atom_beyond_those_A": 3.11, "Voronoi_volume_A3": 15.7, "Bader_charge_e": -0.39}, "top_over_its_two_ends_eV": {"r²SCAN": [1.13, 0.91]}, "top_over_the_lowest_form_eV": {"r²SCAN": 3.73}}, {"hop": 2, "between_forms": ["J", "I"], "atoms_that_move_A": [["Mo", 2.08], ["Si", 1.88], ["Si", 0.85]], "Mo_at_the_top": {"height_A": -1.27, "neighbours_A": {"Si": [2.34, 2.48, 2.49, 2.56, 2.75, 3.01], "Mo": [2.66], "Ta": [2.83]}, "next_atom_beyond_those_A": 3.05, "Voronoi_volume_A3": 14.4, "Bader_charge_e": -0.02}, "top_over_its_two_ends_eV": {"r²SCAN": [1.26, 1.59]}, "top_over_the_lowest_form_eV": {"r²SCAN": 3.81}}, {"hop": 3, "between_forms": ["C", "L"], "atoms_that_move_A": [["Si", 2.79], ["Si", 2.66], ["Mo", 2.25]], "Si_at_the_top": {"height_A": -1.27, "neighbours_A": {"Si": [2.38, 2.39, 2.62, 2.66, 2.86], "Ta": [2.59], "Mo": [2.6, 2.63, 2.7]}, "next_atom_beyond_those_A": 3.19, "Voronoi_volume_A3": 14.2, "Bader_charge_e": -0.34}, "top_over_its_two_ends_eV": {"r²SCAN": [3.52, 1.03]}, "top_over_the_lowest_form_eV": {"r²SCAN": 3.86}}, {"hop": 4, "between_forms": ["I", "K"], "atoms_that_move_A": [["Mo", 2.93], ["Si", 1.51]], "Mo_at_the_top": {"height_A": -1.22, "neighbours_A": {"Si": [2.33, 2.44, 2.45, 2.5], "Ta": [2.74, 2.94]}, "next_atom_beyond_those_A": 3.21, "Voronoi_volume_A3": 15.9, "Bader_charge_e": -0.04}, "top_over_its_two_ends_eV": {"r²SCAN": [1.64, 1.27]}, "top_over_the_lowest_form_eV": {"r²SCAN": 3.87}}], "lowest_route_along_[-111]": {"highest_hop": 4, "migration_barrier_eV": {"r²SCAN": 3.87, "PBEsol": 3.7, "RPBE": 3.56}}, "lowest_route_along_the_normal_to_[-111]": {"highest_hop": 4, "migration_barrier_eV": {"r²SCAN": 3.87, "PBEsol": 3.7, "RPBE": 3.56}}}], "result": {"in the perfect crystal": {"migration_barrier_eV": {"r²SCAN": 5.9, "PBEsol": 5.62, "RPBE": 5.33}}, "along [-111]": {"migration_barrier_eV": {"r²SCAN": 3.87, "PBEsol": 3.7, "RPBE": 3.56}}, "along the normal to [-111]": {"migration_barrier_eV": {"r²SCAN": 3.87, "PBEsol": 3.7, "RPBE": 3.56}}, "segregation_energy_eV_negative_if_bound": {"r²SCAN": -2.39, "PBEsol": -2.12, "RPBE": -2.14}, "easiest_top_over_the_lowest_state_in_the_perfect_crystal_eV": {"r²SCAN": 1.47, "PBEsol": 1.58, "RPBE": 1.42}, "easiest_direction_less_the_perfect_crystal_eV": {"r²SCAN": -2.04, "PBEsol": -1.92, "RPBE": -1.77}, "agreement": "The methods agree on the sign. In r²SCAN, PBEsol and RPBE the migration barrier is lower along the interface. They span 0.27 eV, or 13% of the largest.", "with_the_segregation_energy_counted": {"about": "That difference plus the segregation energy is the change in the activation energy of the flux that this defect carries, while it's dilute and in equilibrium with the perfect crystal. A strongly bound one soon fills its sites, and then gains less. Another defect may carry more.", "easiest_direction_less_the_perfect_crystal_eV": {"r²SCAN": -4.43, "PBEsol": -4.04, "RPBE": -3.91}, "agreement": "The methods agree on the sign. In r²SCAN, PBEsol and RPBE that flux has a lower activation energy along the interface. They span 0.52 eV, or 12% of the largest."}, "log10_rates": {"about": "The common logarithm of (kT/h) exp(−E/kT), per second, with that migration barrier as E. The prefactor is assumed, and entropies and correlation are left out, so it may be off by a few powers of ten. It's for a defect that is already there.", "at_100_C": {"easiest direction": {"r²SCAN": -39.4, "PBEsol": -37.1, "RPBE": -35.2, "spread": 4.2}, "perfect crystal": {"r²SCAN": -66.8, "PBEsol": -63.0, "RPBE": -59.1, "spread": 7.7}}, "at_400_C": {"easiest direction": {"r²SCAN": -15.8, "PBEsol": -14.6, "RPBE": -13.5, "spread": 2.3}, "perfect crystal": {"r²SCAN": -31.0, "PBEsol": -28.9, "RPBE": -26.8, "spread": 4.2}}}}, "structures": {"of": "the Mo vacancy, at the interface, relaxed in r²SCAN", "cell_A": [[9.0347, 0.0, 0.0], [4.4959, 7.8367, 0.0], [-0.1181, 0.2051, 24.6637]], "interface_at_z_A": 12.33, "symbols": "Si Si Si Si Si Si Si Si N N N N N N N N N Ta Ta Ta Ta Ta Ta Ta Ta Ta Mo Mo Mo Mo Si Si Si Si Si Si Si Si Si Si Si Si Si Si Si Si Si Si Si Si Si Si Si Si Si Si Si Si Si Si Si Si Si Si Si Si Si Si Si Si Ta Ta Ta Ta Ta Ta Ta Ta Ta N N N N N N N N N Ta Ta Ta Ta Ta Ta Ta Ta Ta N N N N N N N N N Ta Ta Ta Ta Ta Ta Ta Ta Ta Mo Mo Mo Mo Mo Mo Mo Mo Mo Mo Mo Mo Mo Mo Mo Mo Mo Mo Mo", "lowest_form_A": [[1.76, 1.58, 24.41], [8.51, 3.01, 24.38], [6.4, 1.42, 0.06], [4.11, 2.88, 24.4], [4.08, 5.66, 24.41], [10.72, 6.9, 24.38], [8.62, 5.54, 24.27], [6.46, 6.65, 0.06], [7.55, 7.9, 20.69], [6.04, 5.26, 20.69], [4.55, 2.67, 20.67], [4.52, 7.89, 20.7], [3.02, 5.26, 20.65], [1.53, 2.68, 20.65], [10.58, 7.89, 20.66], [9.0, 5.3, 20.58], [7.56, 2.65, 20.66], [9.07, 7.04, 22.06], [7.54, 4.37, 22.05], [6.1, 1.79, 22.21], [6.05, 6.99, 22.22], [4.49, 4.33, 22.14], [3.07, 1.87, 22.11], [12.07, 6.96, 22.11], [10.45, 4.49, 22.0], [9.12, 1.79, 22.11], [8.52, 0.36, 24.51], [4.01, 0.33, 24.52], [10.94, 4.19, 24.5], [6.29, 4.3, 24.5], [7.57, 7.3, 2.15], [0.77, 0.76, 2.08], [12.06, 7.29, 2.08], [5.27, 0.74, 2.15], [5.3, 3.38, 2.08], [3.03, 4.67, 2.06], [9.84, 3.37, 2.04], [7.56, 4.68, 2.07], [8.7, 5.3, 4.36], [6.4, 6.59, 4.38], [4.17, 5.3, 4.38], [10.92, 6.59, 4.36], [6.45, 1.39, 4.38], [4.15, 2.68, 4.34], [1.93, 1.39, 4.35], [8.68, 2.68, 4.38], [9.84, 3.32, 6.65], [7.54, 4.61, 6.64], [5.32, 3.32, 6.58], [3.03, 4.61, 6.66], [12.08, 7.23, 6.65], [5.3, 0.69, 6.66], [7.56, 7.23, 6.66], [0.76, 0.68, 6.61], [1.87, 1.29, 8.76], [8.69, 2.62, 8.93], [6.46, 1.3, 8.95], [4.24, 2.66, 8.8], [4.16, 5.26, 8.96], [10.95, 6.54, 8.99], [8.72, 5.26, 8.86], [6.41, 6.54, 8.94], [7.58, 7.19, 11.35], [0.1, 0.22, 11.42], [10.3, 8.13, 11.33], [3.14, 2.0, 10.73], [5.26, 3.2, 11.34], [3.0, 5.12, 11.34], [9.84, 3.25, 11.35], [7.57, 4.56, 10.9], [9.06, 7.12, 13.56], [7.55, 4.49, 13.42], [6.03, 1.87, 13.54], [6.02, 7.13, 13.53], [4.51, 4.47, 13.54], [3.05, 1.87, 13.4], [12.05, 7.1, 13.37], [10.59, 4.47, 13.56], [9.08, 1.86, 13.53], [7.54, 7.96, 14.96], [6.04, 5.34, 14.94], [4.52, 2.72, 14.96], [4.53, 7.95, 14.95], [3.04, 5.34, 14.97], [1.55, 2.72, 14.95], [10.56, 7.96, 14.96], [9.06, 5.34, 14.94], [7.56, 2.72, 14.94], [9.04, 7.07, 16.38], [7.55, 4.45, 16.35], [6.05, 1.84, 16.38], [6.04, 7.06, 16.38], [4.54, 4.45, 16.38], [3.04, 1.84, 16.37], [12.06, 7.07, 16.35], [10.56, 4.45, 16.37], [9.06, 1.84, 16.38], [7.53, 7.92, 17.81], [6.04, 5.31, 17.81], [4.54, 2.69, 17.82], [4.53, 7.92, 17.81], [3.03, 5.32, 17.8], [1.53, 2.69, 17.8], [10.56, 7.92, 17.81], [9.04, 5.31, 17.79], [7.55, 2.7, 17.8], [9.04, 7.04, 19.23], [7.54, 4.43, 19.22], [6.06, 1.81, 19.26], [6.03, 7.04, 19.27], [4.54, 4.42, 19.25], [3.04, 1.81, 19.25], [12.06, 7.03, 19.24], [10.55, 4.43, 19.21], [9.07, 1.81, 19.24], [5.28, 5.98, 2.11], [9.82, 5.97, 2.07], [3.04, 2.05, 2.1], [7.57, 2.08, 2.1], [6.43, 4.0, 4.36], [10.94, 4.0, 4.36], [4.18, 0.07, 4.38], [8.69, 0.07, 4.36], [7.56, 2.01, 6.63], [3.05, 2.0, 6.63], [9.82, 5.93, 6.66], [5.29, 5.92, 6.64], [8.73, 0.03, 8.86], [4.14, 0.05, 8.95], [10.96, 3.88, 8.95], [6.42, 3.92, 8.86], [5.37, 5.77, 11.18], [9.71, 5.79, 11.16], [7.54, 2.03, 11.17]], "top_of_the_easiest_route_A": [[1.76, 1.58, 24.41], [8.51, 3.01, 24.38], [6.4, 1.42, 0.06], [4.11, 2.88, 24.4], [4.08, 5.66, 24.41], [10.72, 6.9, 24.38], [8.62, 5.54, 24.27], [6.46, 6.65, 0.06], [7.55, 7.9, 20.69], [6.04, 5.26, 20.69], [4.55, 2.67, 20.67], [4.52, 7.89, 20.7], [3.02, 5.26, 20.65], [1.53, 2.68, 20.65], [10.58, 7.89, 20.66], [9.0, 5.3, 20.58], [7.56, 2.65, 20.66], [9.07, 7.04, 22.06], [7.54, 4.37, 22.05], [6.1, 1.79, 22.21], [6.05, 6.99, 22.22], [4.49, 4.33, 22.14], [3.07, 1.87, 22.11], [12.07, 6.96, 22.11], [10.45, 4.49, 22.0], [9.12, 1.79, 22.11], [8.52, 0.36, 24.51], [4.01, 0.33, 24.52], [10.94, 4.19, 24.5], [6.29, 4.3, 24.5], [7.55, 7.34, 2.15], [0.76, 0.8, 2.08], [12.04, 7.32, 2.09], [5.26, 0.78, 2.15], [5.28, 3.42, 2.08], [3.02, 4.7, 2.06], [9.82, 3.41, 2.04], [7.54, 4.71, 2.08], [8.67, 5.37, 4.37], [6.36, 6.66, 4.37], [4.13, 5.37, 4.37], [10.89, 6.66, 4.36], [6.42, 1.46, 4.38], [4.13, 2.76, 4.34], [1.9, 1.47, 4.35], [8.65, 2.76, 4.37], [9.79, 3.43, 6.64], [7.48, 4.71, 6.66], [5.25, 3.42, 6.64], [2.99, 4.71, 6.68], [12.03, 7.34, 6.64], [5.25, 0.8, 6.67], [7.53, 7.35, 6.63], [0.73, 0.8, 6.58], [1.87, 1.5, 8.67], [8.64, 2.77, 8.91], [6.37, 1.43, 8.95], [4.07, 2.72, 9.13], [4.1, 5.44, 8.99], [10.9, 6.69, 8.97], [8.64, 5.38, 8.88], [6.36, 6.7, 8.78], [7.76, 7.5, 11.48], [-0.06, -0.06, 11.31], [5.31, 5.4, 11.24], [5.78, 0.36, 11.39], [4.87, 2.82, 11.45], [2.89, 4.92, 11.3], [9.56, 3.52, 11.41], [7.54, 4.6, 10.93], [9.11, 7.03, 13.61], [7.6, 4.41, 13.44], [6.09, 1.82, 13.58], [5.96, 6.95, 13.38], [4.51, 4.41, 13.51], [3.2, 1.68, 13.47], [12.0, 7.05, 13.4], [10.66, 4.36, 13.55], [9.12, 1.74, 13.49], [7.56, 7.88, 14.97], [6.06, 5.27, 14.94], [4.57, 2.66, 15.0], [4.55, 7.88, 14.92], [3.04, 5.27, 14.97], [1.56, 2.63, 14.94], [10.6, 7.9, 14.98], [9.08, 5.27, 14.96], [7.6, 2.66, 14.95], [9.06, 7.01, 16.39], [7.57, 4.4, 16.35], [6.08, 1.8, 16.4], [6.05, 7.01, 16.35], [4.56, 4.4, 16.38], [3.06, 1.78, 16.37], [12.08, 7.01, 16.36], [10.58, 4.39, 16.37], [9.09, 1.79, 16.36], [7.54, 7.88, 17.81], [6.05, 5.28, 17.8], [4.56, 2.66, 17.82], [4.55, 7.88, 17.8], [3.05, 5.28, 17.8], [1.54, 2.66, 17.8], [10.58, 7.89, 17.82], [9.06, 5.27, 17.8], [7.57, 2.66, 17.81], [9.05, 7.02, 19.23], [7.55, 4.41, 19.22], [6.06, 1.79, 19.26], [6.04, 7.02, 19.26], [4.54, 4.41, 19.25], [3.04, 1.79, 19.25], [12.07, 7.01, 19.24], [10.56, 4.41, 19.21], [9.07, 1.79, 19.24], [5.26, 6.02, 2.11], [9.8, 6.01, 2.07], [3.03, 2.09, 2.09], [7.55, 2.12, 2.1], [6.4, 4.06, 4.36], [10.91, 4.07, 4.36], [4.15, 0.13, 4.37], [8.65, 0.15, 4.36], [7.51, 2.12, 6.65], [3.01, 2.11, 6.59], [9.77, 6.03, 6.66], [5.24, 6.02, 6.62], [8.7, 0.2, 8.83], [4.08, 0.14, 8.93], [10.92, 4.06, 8.94], [6.33, 4.09, 8.92], [9.65, 5.89, 11.13], [1.81, 1.6, 11.11], [7.55, 2.05, 11.13]]}, "run_times": ["search for forms and paths on the learned potential PET-MAD (134 atoms): 5,492 s on 16 vCPUs (Intel Xeon).", "r²SCAN relaxations of forms, paths and saddles in the DFT code, 49 runs (80 to 134 atoms): 181 to 28,613 s each on 8 vCPUs (AMD EPYC, Intel Xeon).", "search for forms and paths on the learned potential PET-MAD, 17 runs (80 to 134 atoms): 31 to 2,717 s each on 8 vCPUs (AMD EPYC, Intel Xeon).", "r²SCAN single point, with a search for lower electronic states, in the DFT code, 18 runs (134 to 432 atoms): 42 to 71 s each on one H100.", "PBEsol stresses of the perfect crystal, for its lattice, in the DFT code (3 atoms): 20 s on 16 vCPUs (AMD EPYC).", "PBEsol single point, with a search for lower electronic states, in the DFT code, 5 runs (134 to 432 atoms): 24 to 35 s each on one H100.", "RPBE stresses of the perfect crystal, for its lattice, in the DFT code (3 atoms): 19 s on 16 vCPUs (AMD EPYC).", "RPBE single point, with a search for lower electronic states, in the DFT code, 5 runs (134 to 432 atoms): 25 to 32 s each on one H100.", "r²SCAN single point, with a search for lower electronic states, in the DFT code (135 atoms): 53 s on one H200.", "PBEsol single point, with a search for lower electronic states, in the DFT code (135 atoms): 27 s on one H200.", "RPBE single point, with a search for lower electronic states, in the DFT code (135 atoms): 31 s on one H200.", "r²SCAN single point, with a search for lower electronic states, in the DFT code, 12 runs (80 to 81 atoms): 213 to 582 s each on 8 vCPUs (AMD EPYC, Intel Xeon).", "PBEsol single point, with a search for lower electronic states, in the DFT code, 5 runs (80 to 81 atoms): 78 to 259 s each on 8 vCPUs (AMD EPYC, Intel Xeon).", "RPBE single point, with a search for lower electronic states, in the DFT code, 5 runs (80 to 81 atoms): 91 to 250 s each on 8 vCPUs (AMD EPYC).", "r²SCAN relaxation (80 atoms): 47 s on 8 vCPUs (AMD EPYC).", "rev-vdW-DF2 stresses of the perfect crystal, for its lattice, in the DFT code (3 atoms): 36 s on 16 vCPUs (Intel Xeon).", "rev-vdW-DF2 single point, with a search for lower electronic states, in the DFT code, 2 runs (80 to 81 atoms): 110 to 112 s each on 8 vCPUs (AMD EPYC).", "r²SCAN relaxation (431 atoms): 21 s on one H100.", "rev-vdW-DF2 single point, with a search for lower electronic states, in the DFT code, 2 runs (431 to 432 atoms): 30 to 34 s each on one H100."]}